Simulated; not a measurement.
{"material": "P4/nmm PrSF(001) on I4₁/amd BaCu₂O₂(001)", "family": "junctions of semiconductors and insulators", "design": {"substrate": "BaCu2O2", "film": "PrSF", "fit": 1}, "method": "One abrupt interface between two stoichiometric slabs in vacuum, at 0 K, with the film strained to the substrate. Indices are on the axes of each space group's standard setting. Each crystal was relaxed beforehand in r²SCAN+rVV10 in VASP. The learned potential PET-MAD ranked its faces and endings, and with D3 chose the arrangement, and but for magnetic metals and some other magnets set the film's thinning and inner displacements and each slab's far face, which DFT holds as they are. r²SCAN+rVV10 in our DFT code (PAW, 480 eV, dipole correction) relaxed up to 6 Å on each side of the interface, and the same atoms of each slab alone, for up to three pairs of endings. The values are those of the pair with the highest work of separation less the cost of its two cuts, which is the potential's less what the bare slabs gain in DFT. Band edges are those of the unstrained bulk crystals in HSE06, plus any spin–orbit shift from r²SCAN in VASP, lined up by the atoms' potentials in each slab's middle, and followed to the interface along any field there.", "check_against_measurements": {"summary": "The valence offsets were compared with published measurements on 103 pairs, whatever face was measured, and the conduction offsets on 40, many of them derived from measured gaps. They were 0.91 and 0.93 eV off (root mean square). Half of the valence offsets were within 0.38 eV, but 19 missed by over 1 eV, and the worst by 3.9 eV. Sorted afterwards, those with a face that is said to be made neutral by a partly filled plane, or with a warning of a field, did no better than predicting no change, and those with a gap of over 6 eV were about 1.2 eV off. The work and the dipole are unchecked. About a fifth of the library was added after this comparison: most of its magnets, ordered alloys and semimetals, every crystal of over 24 atoms, and those with Pr, Nd or a noble gas.", "properties": {"valence offset": {"bar": "missed, with a mean error in a change of 0.92 eV, against a bar of 0.35 and 1.76 for predicting no change", "least_change_taken_as_resolved": "0.95 eV"}, "conduction offset": {"bar": "missed, with a mean error in a change of 0.70 eV, against a bar of 0.35 and 1.42 for predicting no change", "least_change_taken_as_resolved": "0.95 eV"}}}, "known_limit": "Our DFT code often warns that a k-mesh, which is shifted off Γ, lacks the crystal's symmetry. For 107 bulk crystals with that warning, the HSE06 gaps were within 0.1 eV of VASP's. Its effect on the slabs is untested.", "warnings": ["The 4f electrons of Pr are held in the core, as for a trivalent atom, by pslibrary's PAW files with an added f projector that was set by agreement with VASP.", "In real PrSF, 4f levels can lie inside this gap, which may then be narrower, and neither code has them.", "Nothing tests how far the two crystals would react in time, or whether this interface could be grown. Other faces, endings or oxygen contents can give very different values."], "caution": "Some of these results are doubtful; see the notes after them.", "substrate": {"formula": "BaCu2O2", "space_group": "I4_1/amd", "lattice_lengths_A": [5.693, 5.693, 10.027], "face": "(001)", "cells_in_the_ending": 1, "outer_planes_before_relaxing": "Cu, BaO₂ at 1.3 Å, Cu₂ at 2.5 Å (the cut goes through a plane of Cu₂, and leaves it partly filled, with Cu)", "on_the_relaxed_bare_face": "each element's outermost atom lies at a depth of 0.0 Å for Ba, 0.0 Å for O and 0.0 Å for Cu", "hse06_gap_eV": 2.58, "r2scan_rvv10_gap_without_spin_orbit_coupling_eV": 1.58, "spin_orbit_coupling_included": true, "bare_ionisation_energy_eV": 4.2, "bare_electron_affinity_eV": 1.62}, "film": {"formula": "PrSF", "space_group": "P4/nmm", "lattice_lengths_A": [3.972, 3.972, 6.928], "face": "(001)", "cells_in_the_ending": 1, "outer_planes_before_relaxing": "S, Pr at 0.8 Å, F₂ at 2.4 Å", "on_the_relaxed_bare_face": "each element's outermost atom lies at a depth of 0.0 Å for S, 0.9 Å for Pr and 2.5 Å for F", "note": "The lattice lengths are the unstrained crystal's, and the bare levels the strained film's.", "hse06_gap_eV": 2.08, "r2scan_rvv10_gap_without_spin_orbit_coupling_eV": 1.63, "spin_orbit_coupling_included": true, "bare_ionisation_energy_eV": 6.89, "bare_electron_affinity_eV": 4.81}, "fit": "2 cells of PrSF(001) on 1 of BaCu₂O₂(001), with [1-10] along [100], in 32.4 Å² and 76 atoms; the film is strained by +1.3% and +1.3% in the plane and −1.4% along its normal", "values": {"valence_offset_eV": -0.06, "conduction_offset_eV": -0.56, "work_of_separation_J_per_m2": 1.22, "shortest_distance_across_A": 2.17, "interface_dipole_eV": 2.63, "alignment": "between types I and II, as the two valence edges are nearly level"}, "standard_errors": {}, "definitions": {"valence_offset_eV": "The film's valence edge less the substrate's.", "conduction_offset_eV": "The film's conduction edge less the substrate's.", "work_of_separation_J_per_m2": "The energy to part the interface into two relaxed slabs, with the film still strained.", "shortest_distance_across_A": "The shortest distance between an atom of the substrate and one of the film.", "interface_dipole_eV": "How far joining raises the film's levels against the substrate's, from where a common vacuum level puts them."}, "search": ["the learned potential PET-MAD, with D3's dispersion, relaxed 32 placings, and has a work of separation of 1.21 J/m² for this one", "BaCu₂O₂ ends, before relaxing and in one cell of its face, in Cu, BaO₂ at 1.3 Å, Cu₂ at 2.5 Å (the cut goes through a plane of Cu₂, and leaves it partly filled, with Cu)", "PrSF ends, before relaxing and in one cell of its face, in S, Pr at 0.8 Å, F₂ at 2.4 Å", "the potential has no spin, and was given La in place of Pr"], "other_endings": [], "bonding": "shortest distance across 2.17 Å (S–Cu, the film's atom first); contacts within 1.17 times their covalent radii and 0.7 Å of both atoms' shortest: S–Cu 3.1 per nm² at 2.17 Å, Pr–O 3.1 per nm² at 2.43 Å, S–Ba 3.1 per nm² at 2.88 Å", "structure": {"cell_A": [[5.693, 0.0, 0.0], [0.0, 5.693, 0.0], [0.0, 0.0, 53.76]], "symbols": "Cu O Ba O Cu Cu O Ba O Cu Cu O Ba O Cu Cu O Ba O Cu Cu O Ba O Cu Cu O Ba O Cu Cu O Ba O Cu Cu O Ba O Cu S Pr F F Pr S S Pr F F Pr S S Pr F F Pr S S Pr F F Pr S S Pr F F Pr S S Pr F F Pr S", "substrate_atoms": 40, "positions_from_the_learned_potential_A": [[5.68, 1.82, 7.45], [5.66, 0.02, 7.42], [2.85, 5.62, 7.39], [2.84, 2.89, 7.8], [4.2, 2.9, 9.0], [1.48, 2.89, 8.99], [5.69, 2.95, 10.06], [5.69, 0.01, 10.03], [2.84, 0.01, 10.1], [2.84, 4.25, 11.25], [2.85, 1.44, 11.26], [2.85, 2.85, 12.46], [0.0, 2.85, 12.57], [5.69, 5.69, 12.67], [1.42, 0.0, 13.82], [4.27, 0.0, 13.82], [2.85, 0.0, 14.97], [2.85, 2.85, 15.07], [5.69, 2.85, 15.18], [0.0, 1.42, 16.33], [0.0, 4.27, 16.33], [0.0, 0.0, 17.48], [2.85, 0.0, 17.58], [2.85, 2.85, 17.68], [4.27, 2.85, 18.83], [1.42, 2.85, 18.83], [0.0, 2.85, 19.98], [0.0, 0.0, 20.09], [2.85, 5.69, 20.19], [2.84, 4.27, 21.31], [2.84, 1.43, 21.31], [2.84, 2.85, 22.45], [5.69, 2.84, 22.68], [5.68, 0.03, 22.64], [1.43, 5.66, 23.74], [4.23, 5.66, 23.74], [2.84, 5.64, 24.89], [2.84, 2.74, 25.03], [5.67, 2.98, 25.59], [5.68, 4.85, 25.65], [2.83, 0.21, 46.37], [5.67, 0.21, 45.47], [4.25, 1.63, 43.85], [4.25, 4.47, 43.85], [2.82, 0.2, 42.24], [5.67, 0.21, 41.4], [2.82, 0.21, 39.33], [5.67, 0.21, 38.51], [4.24, 1.63, 36.95], [4.24, 4.48, 36.95], [2.82, 0.21, 35.39], [5.67, 0.21, 34.57], [2.82, 0.21, 32.5], [5.67, 0.21, 31.68], [4.28, 1.59, 30.05], [4.29, 4.52, 30.05], [2.83, 0.21, 28.65], [5.67, 0.27, 27.49], [5.67, 3.06, 46.37], [2.83, 3.05, 45.47], [1.4, 4.48, 43.85], [1.4, 1.63, 43.85], [5.66, 3.05, 42.24], [2.82, 3.05, 41.4], [5.67, 3.05, 39.33], [2.82, 3.05, 38.51], [1.4, 4.48, 36.95], [1.4, 1.63, 36.95], [5.67, 3.05, 35.39], [2.82, 3.05, 34.57], [5.67, 3.05, 32.5], [2.82, 3.05, 31.64], [1.37, 4.52, 30.06], [1.37, 1.59, 30.05], [5.68, 3.07, 28.08], [2.83, 3.08, 27.89]], "relaxed_positions_A": [[5.68, 1.82, 7.45], [5.66, 0.02, 7.42], [2.85, 5.62, 7.39], [2.84, 2.89, 7.8], [4.2, 2.9, 9.0], [1.48, 2.89, 8.99], [5.69, 2.95, 10.06], [5.69, 0.01, 10.03], [2.84, 0.01, 10.1], [2.84, 4.25, 11.25], [2.85, 1.44, 11.26], [2.85, 2.85, 12.46], [0.0, 2.85, 12.57], [5.69, 5.69, 12.67], [1.42, 0.0, 13.82], [4.27, 0.0, 13.82], [2.85, 0.0, 14.97], [2.85, 2.85, 15.07], [5.69, 2.85, 15.18], [0.0, 1.42, 16.33], [0.0, 4.27, 16.33], [0.0, 0.0, 17.48], [2.85, 0.0, 17.58], [2.85, 2.85, 17.68], [4.27, 2.85, 18.83], [1.42, 2.85, 18.83], [0.0, 2.85, 19.98], [0.0, 0.0, 20.09], [2.85, 5.69, 20.19], [2.84, 4.27, 21.31], [2.84, 1.43, 21.31], [2.84, 2.85, 22.44], [5.69, 2.84, 22.68], [5.68, 0.03, 22.64], [1.43, 5.65, 23.76], [4.24, 5.65, 23.76], [2.84, 5.65, 24.89], [2.84, 2.74, 25.05], [5.67, 2.98, 25.66], [5.68, 4.85, 25.65], [2.84, 0.22, 46.3], [5.68, 0.21, 45.4], [4.26, 1.63, 43.77], [4.25, 4.48, 43.78], [2.83, 0.21, 42.17], [5.67, 0.21, 41.33], [2.83, 0.21, 39.26], [5.67, 0.21, 38.43], [4.25, 1.63, 36.88], [4.25, 4.48, 36.87], [2.83, 0.21, 35.32], [5.67, 0.21, 34.49], [2.83, 0.21, 32.42], [5.67, 0.21, 31.62], [4.29, 1.59, 30.03], [4.28, 4.52, 30.05], [2.83, 0.2, 28.69], [5.68, 0.25, 27.52], [5.68, 3.06, 46.3], [2.84, 3.06, 45.4], [1.41, 4.48, 43.77], [1.41, 1.63, 43.78], [5.67, 3.05, 42.17], [2.83, 3.06, 41.33], [5.67, 3.06, 39.26], [2.83, 3.06, 38.43], [1.4, 4.48, 36.88], [1.4, 1.63, 36.87], [5.67, 3.06, 35.32], [2.83, 3.06, 34.49], [5.67, 3.06, 32.42], [2.83, 3.06, 31.57], [1.37, 4.52, 30.05], [1.37, 1.59, 30.03], [5.68, 3.05, 28.1], [2.83, 3.07, 27.9]], "largest_force_eV_per_A": 0.018}, "notes_on_the_results": {"warnings": ["BaCu₂O₂'s bare levels, and so the dipole, are those of its partly filled plane, and may be far from a real surface's. So may the line-up, where the crystals hardly bond.", "Alone, the slab of BaCu₂O₂ has rearranged, moving an atom of Cu by 1.2 Å, much as in the joined cell. Its bare levels are that slab's, and the work is measured against it."]}, "run_times": ["structure search with the learned potential PET-MAD and D3 (76 atoms): 184 s on 16 vCPUs (AMD EPYC).", "r²SCAN+rVV10 potentials and edges of a bulk crystal in our DFT code, 2 runs (6 to 10 atoms): 6 s each on 16 vCPUs (AMD EPYC, Intel Xeon).", "HSE06 band edges of a bulk crystal in our DFT code (10 atoms): 7 s on 16 vCPUs (AMD EPYC).", "HSE06 band edges of a bulk crystal in our DFT code (6 atoms): 21 s on 16 vCPUs (Intel Xeon).", "r²SCAN+rVV10 relaxation of a slab in our DFT code, 3 runs (36 to 76 atoms): 42 to 323 s each on 16 vCPUs (AMD EPYC).", "r²SCAN+rVV10 single point of a slab in our DFT code, 3 runs (36 to 76 atoms): 26 to 101 s each on 16 vCPUs (AMD EPYC, Intel Xeon)."]}